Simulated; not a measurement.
{"subject": "a clean grain boundary", "material": "MoP (WC type)", "boundary": "(11-21) twin boundary", "method": "Plane-wave PAW DFT in our DFT code, at 0 K, without vibrations or spin–orbit coupling. The cell is a periodic bicrystal of 36 atoms, with two equivalent boundaries about 13 Å apart. r²SCAN relaxed its atoms (to 0.01 eV/Å, from a shaken start in place of the program's test for saddles) and its third vector, with the other two held at r²SCAN's bulk lattice. The boundary's energy is the bicrystal's excess over the perfect crystal, on the same k-points in the plane. The work of separation is the energy to part one boundary into two faces in 2 times its repeat, so it has no plastic work and no larger reconstruction. The faces are as the cut leaves them, and may keep part of the boundary. They may also be rough, or rebuild within that repeat as they relax. r²SCAN relaxed the faces on a coarser mesh, and their energy is on one as fine as the bicrystal's. Wherever its k-points in the plane aren't the bicrystal's, the work counts from a further single point of the bicrystal on them. The values in PBEsol and RPBE are single points on r²SCAN's structures, scaled evenly to each method's own bulk volume. The bicrystal's mesh has 160 k-points, a Gaussian smearing of 0.15 eV is extrapolated to none, and the smooth cutoff's middle is 450 eV in r²SCAN, 450 eV in PBEsol and 450 eV in RPBE. The search for lower electronic states was on for these energies.", "search": "Potentials only proposed the structures. 707 trials, many with annealing, varied the grains' slide and the boundary's number of atoms, in repeats of up to 3 coincidence cells, at the crystal's own composition. Most ran on the learned potential NEP89, and the learned potential PET-MAD ranked the best. The first two searches, which were independent, ended on the same energy. r²SCAN relaxed 2 candidates, and this is the lowest that ended soundly, or the simplest within 0.003 J/m² plus 0.7% of it. The cut is the weaker in r²SCAN of the two weakest that the potential found in 388 trials, in the boundary's own repeat and a larger one. It tried flat and wavy cuts, and others from annealing which side each atom goes to, on a fitted count of broken bonds.", "lab_check": "Our energies of conducting compounds' boundaries have no lab check, as we found no usable measurement.", "our_tests": "These are of samples from all our crystals. Of 62 boundaries searched again, about three times as long and from other seeds, 4 fell by 3 to 5% in energy and no other by over 1%. In 30, grains 1.7 times as thick changed the energy by 1.3% on average (at most 6.5%), and the excess volume by 0.03 Å (10% of its mean). Relaxing 13 again, with no symmetry and the program's own tolerances and test for saddles, left 12 within 0.5%, while one grain of the other transformed. On six, VASP's r²SCAN was within 3% of our DFT code's in the work of separation, and in the energy within 4%, or 0.003 J/m² for a twin of 0.02.", "doubts": ["Its work of separation is an upper bound, as a larger repeat or a further search may find a weaker cut."], "geometry": {"relation": "The upper grain is the lower one turned by 180° about the boundary's normal.", "disorientation_deg": 79, "lower_grain's_directions": {"x": "[1-100]", "y": "[11-2-6]"}, "r²SCAN_lattice_constants_A": [3.235, 3.235, 3.181], "in_series": ["twins by 180° on planes through [1-100], at 126° (twice the plane's angle to (0001))", "twins by 180° about the boundary's normal"]}, "boundary_energy_J_m2": {"r²SCAN": 1.093, "PBEsol": 1.013, "RPBE": 0.965}, "work_of_separation_J_m2": {"r²SCAN": 3.73, "PBEsol": 4.23, "RPBE": 3.09}, "agreement": "The methods agree on the sign of the boundary's energy, and span 12% of r²SCAN's value. The methods agree on the sign of the work of separation, and span 31% of r²SCAN's value.", "r²SCAN_plain_faces": {"about": "r²SCAN relaxed the perfect crystal's slab, 14 Å thick or more and in its smallest repeat, at the flat cut on this plane that the potential found weakest. Where the grains' planes differ, it's the mean of their two slabs. The work to those faces is the work of that cleaving less the boundary's energy.", "work_of_cleaving_the_perfect_crystal_J_m2": 4.98, "work_of_separation_to_those_faces_J_m2": 3.88}, "r²SCAN_form": {"about": "A bond joins unlike atoms within 3.07 Å, so any between like atoms go uncounted. An atom is disturbed if its nearest shells, of twelve or more atoms, lie, as a root mean square, over a tenth of the shortest bond from their places in either grain. A hole's radius is the distance from its middle to the nearest nucleus. Counts are for one boundary.", "excess_volume_A3_per_A2": 0.07, "repeat_in_coincidence_cells": 1, "repeat's_area_A2": 20.0, "the_boundary's_plane_is": "no mirror or glide plane", "disturbed_atoms_per_nm2": 35.0, "net_bonds_missing_per_nm2": 10.0, "bonds_cut_in_separation_per_nm2": 17.5, "shortest_distances_A": {"bicrystal": {"Mo–Mo": 3.0, "Mo–P": 2.41, "P–P": 2.47}, "bulk": {"Mo–Mo": 3.18, "Mo–P": 2.45, "P–P": 3.18}}, "roomiest_hole's_radius_A": {"bicrystal": 2.04, "bulk": 2.03}}, "r²SCAN_sites": {"about": "The 4 most disturbed of the boundary's unlike sites, and then the bulk's.", "columns": ["element", "height_over_the_boundary_A", "in_each_repeat", "bonds", "shortest_bond_A", "mean_bond_A", "voronoi_volume_A3", "bader_charge_e"], "rows": [["Mo", 0.0, 1, 6, 2.47, 2.48, 14.9, 0.76], ["P", 0.8, 2, 5, 2.41, 2.45, 14.4, -0.73], ["Mo", 1.5, 2, 5, 2.41, 2.44, 15.1, 0.75], ["P", 2.21, 2, 6, 2.44, 2.45, 14.3, -0.82], ["Mo", "bulk", null, 6, 2.45, 2.45, 14.4, 0.81], ["P", "bulk", null, 6, 2.45, 2.45, 14.4, -0.81]]}, "r²SCAN_structure": {"about": "The relaxed bicrystal, in Cartesian Å. One boundary lies at z = 13.05, and the other at about 0.", "cell": [[2.802, 3.569, 0.0], [-2.802, 3.569, 0.0], [0.0, 0.0, 26.097]], "atoms": ["Mo 1.40 3.88 0.00", "P 0.46 6.04 0.80", "Mo -1.32 4.58 1.50", "P 0.52 3.14 2.21", "Mo -1.35 1.73 2.91", "P -2.27 3.88 3.64", "Mo 1.46 2.47 4.36", "P 0.53 4.62 5.08", "Mo -1.34 3.20 5.80", "P 0.53 1.78 6.52", "Mo 1.47 3.94 7.25", "P 0.53 6.09 7.96", "Mo -1.34 4.67 8.69", "P 0.53 3.26 9.41", "Mo -1.35 1.84 10.14", "P -2.28 3.99 10.84", "Mo 1.48 2.56 11.55", "P 0.46 4.67 12.25", "Mo -1.40 3.25 13.05", "P -0.46 1.10 13.84", "Mo 1.32 2.56 14.55", "P -0.52 3.99 15.26", "Mo 1.35 5.41 15.96", "P 2.27 3.26 16.69", "Mo -1.46 4.67 17.41", "P -0.53 2.52 18.13", "Mo 1.34 3.94 18.85", "P -0.53 5.35 19.57", "Mo -1.47 3.20 20.29", "P -0.53 1.05 21.01", "Mo 1.34 2.47 21.74", "P -0.53 3.88 22.46", "Mo 1.35 5.30 23.19", "P 2.28 3.14 23.89", "Mo -1.48 4.58 24.60", "P -0.46 2.47 25.30"]}, "notes_on_the_results": {"doubts": ["In r²SCAN the cleaved cell is spin-polarised."]}, "run_times": ["search for the boundary's low forms, on the learned potential NEP89 (in LAMMPS) and the learned potential PET-MAD, 2 runs: 282 to 303 s each on 16 vCPUs (Intel Xeon).", "r²SCAN relaxation of the bulk, in our DFT code (2 atoms): 25 s on 16 vCPUs (AMD EPYC).", "r²SCAN relaxation of one form of the boundary, with single points of it and of the perfect crystal, in our DFT code, 2 runs (18 to 36 atoms): 102 to 252 s each on 16 vCPUs (AMD EPYC, Intel Xeon).", "r²SCAN single points of the bicrystal and the perfect crystal, in our DFT code (18 atoms): 475 s on 16 vCPUs (AMD EPYC).", "search for the weakest cut, on the learned potential PET-MAD, 2 runs (36 to 72 atoms): 40 to 59 s each on 16 vCPUs (AMD EPYC).", "r²SCAN relaxation and single point of the cleaved cell, in our DFT code (36 atoms): 1,295 s on 16 vCPUs (Intel Xeon).", "search for the weakest cut, by annealing on broken bonds and then on the learned potential PET-MAD, 2 runs (36 to 72 atoms): 76 to 120 s each on 16 vCPUs (AMD EPYC).", "r²SCAN relaxation and single point of the cleaved cell, in our DFT code, 2 runs (72 atoms): 67 to 102 s each on one H100.", "r²SCAN single point of the bicrystal, on the k-points of its wider cleaved cell, in our DFT code (36 atoms): 18 s on one H100.", "PBEsol relaxation of the bulk, in our DFT code (2 atoms): 21 s on 16 vCPUs (AMD EPYC).", "PBEsol single points of the bicrystal and the perfect crystal, in our DFT code (18 atoms): 103 s on 16 vCPUs (AMD EPYC).", "PBEsol single point of the cleaved cell, in our DFT code (72 atoms): 19 s on one H100.", "PBEsol single point of the bicrystal, on the k-points of its wider cleaved cell, in our DFT code (36 atoms): 16 s on one H100.", "RPBE relaxation of the bulk, in our DFT code (2 atoms): 25 s on 16 vCPUs (AMD EPYC).", "RPBE single points of the bicrystal and the perfect crystal, in our DFT code (18 atoms): 161 s on 16 vCPUs (Intel Xeon).", "RPBE single point of the cleaved cell, in our DFT code (72 atoms): 23 s on one H100.", "RPBE single point of the bicrystal, on the k-points of its wider cleaved cell, in our DFT code (36 atoms): 13 s on one H100.", "search for the perfect crystal's weakest flat cut, on the learned potential PET-MAD (20 atoms): 14 s on 8 vCPUs (AMD EPYC).", "r²SCAN relaxation and single point of the cleaved cell, in our DFT code (20 atoms): 1,464 s on 8 vCPUs (Intel Xeon)."]}